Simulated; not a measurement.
{"property": "how strain changes a point defect's energies", "host": "rutile GeO2", "formula": "GeO2", "defect": "Os on a site of Ge", "symbol": "Os_Ge", "method": "Plane-wave PAW DFT, in a supercell of 144 sites with one k-point away from Γ, Gaussian smearing of 0.01 eV and no symmetry, at 0 K and without vibrations, dispersion or spin–orbit coupling. Each charge starts from its own lowest site, structure and spin, which a search of many sites, rebonded shapes and random moves had found in r²SCAN and HSE06, without strain. HSE06 relaxed the atoms to 0.005 eV/Å without strain, and to 0.01 at each strain of the series. DD-r²SCAN and r²SCAN each moved the atoms again, without strain. Each method has its own lattice and elastic constants, and its cutoff's middle is 510 eV in HSE06, 570 eV in DD-r²SCAN and 570 eV in r²SCAN. DD-r²SCAN is a dielectric-dependent global hybrid on r²SCAN, whose 24.9% of exact exchange is the inverse of r²SCAN's optical permittivity. G₀W₀ gives only the slope of the host's gap, on r²SCAN's orbitals and lattice and among 4×4×4 k-points, and warned that its gap or screening isn't converged. Each relaxed cell was searched for lower electronic states, with an open shell's net spin held. A strained one starts from the unstrained structure and magnetic order, so another form may come lower under strain. Dipoles come from the stress less the perfect supercell's, averaged over the defect's own symmetry. Charged formation energies have Kumagai and Oba's correction, with r²SCAN's static permittivity and its slope in the strain. Their dipoles take the band edge's own slope, in place of the program's estimated offset.", "known_error": "Against measurements, and as a share of their mean size, HSE06 missed the volumes of 12 dopants in Si, Ge, GaAs and diamond by 20% on average, the pressure shifts of 16 levels in Si, Ge, GaAs and InP by 19%, and the traceless dipoles of 6 defects in Si and diamond by 26%, with every clear sign right. Most of those levels' shifts are largely the band's own. No other host was checked, and so no oxide or nitride.", "definitions": "Strain and stress are positive in tension. The conventional cell's a lies along x and its b in the plane of x and y, and tensors are listed as xx, yy, zz, yz, xz and xy. The elastic dipole is minus the formation energy's slope in the strain, with the atoms' chemical potentials fixed. The relaxation volume is that energy's slope in the pressure, where 1 Å³ is 6.24 meV/GPa. It's the crystal's change of volume at a fixed number of sites. An atom's listed neighbours are only its nearest, and may leave out bonds that are over about a tenth longer. A charged defect's values depend on where its electrons go, and have the Fermi level tied to the valence band's top unless they name the conduction band. Where a strain splits either edge, dipoles and slopes take its mean, while the series takes the highest valence state and the lowest conduction one. Under biaxial strain the crystal is a film on the named plane with a free face, and under uniaxial stress a bar along the named direction with free sides, both by linear elasticity. The values hold only for the printed form and its copies under the host's symmetry. Any form on an unlike site or along an unlike bond wasn't strained, though it can lie close in energy and have slopes of the other sign.", "notes": ["At the charge +1: Another spin lay close in the search, so the spin is uncertain.", "By the search it can also take the charge -1, at which it wasn't strained.", "All the methods share a supercell and k-point that needn't have the host's symmetry. Where an unpaired electron has nearly equal orbitals to choose from, that can pick one or turn the dipole."], "host_crystal": {"space_group": "P4_2/mnm", "a_b_c_Å": {"HSE06": [4.408, 4.408, 2.861], "DD-r²SCAN": [4.369, 4.369, 2.844], "r²SCAN": [4.412, 4.412, 2.87]}, "volume_per_atom_Å3": {"HSE06": 9.27, "DD-r²SCAN": 9.05, "r²SCAN": 9.31}, "bulk_modulus_GPa": {"HSE06": 244, "DD-r²SCAN": 274, "r²SCAN": 241}, "elastic_constants_in_HSE06_GPa": {"C11": 330, "C12": 179, "C13": 183, "C33": 603, "C44": 158, "C66": 261}, "band_gap_eV": {"HSE06": 3.85, "DD-r²SCAN": 5.43, "r²SCAN": 2.5}, "gap_under_pressure_meV_per_GPa": {"HSE06": 52.8, "DD-r²SCAN": 52.1, "r²SCAN": 51.4, "G₀W₀": 64.3}, "dipole_to_add_per_unit_charge_for_the_conduction_band_in_HSE06_eV": [11.6, 11.6, 20.1, 0.0, 0.0, 0.0]}, "states": [{"charge": 2, "net_spin_μB": 0, "structure_in_HSE06": {"point_group_within_0.1_Å": "mmm", "in_words": "One Os has 6 O at 1.84 to 1.90 Å, and lies on a site of Ge, which in the perfect crystal has 6 neighbours at a mean 1.88 Å.", "nearest_atoms_Å": ["Os 0.00 0.00 0.00", "O -1.30 1.30 0.00", "O 1.30 -1.30 0.00", "O -0.84 -0.84 1.48", "O -0.84 -0.84 -1.48", "O 0.84 0.84 -1.48", "O 0.84 0.84 1.48"]}, "Bader_charges_and_volumes_in_HSE06": "Os +2.68 e and 9.6 Å³; the perfect host's Ge +2.64 e and 5.9 Å³; the perfect host's O -1.32 e and 11.0 Å³", "elastic_dipole_eV": {"HSE06": [5.9, 5.9, 15.6, 0.0, 0.0, 0.7], "DD-r²SCAN": [6.3, 6.3, 17.1, 0.0, 0.0, 0.5], "r²SCAN": [6.2, 6.2, 16.0, 0.0, 0.0, 0.6]}, "relaxation_volume_Å3": {"HSE06": 4.8, "DD-r²SCAN": 4.8, "r²SCAN": 5.1}, "relaxation_volume_with_the_Fermi_level_at_the_conduction_band_Å3": {"HSE06": 21.7, "DD-r²SCAN": 21.5, "r²SCAN": 21.6}, "slopes_of_the_formation_energy": {"meV_per_%_of_biaxial_strain": {"(0 0 1)": {"HSE06": -24, "DD-r²SCAN": -22, "r²SCAN": -26}}, "meV_per_%_of_strain_under_uniaxial_stress": {"[1 0 0]": {"HSE06": -7, "DD-r²SCAN": -6, "r²SCAN": -7}}}}, {"charge": 1, "net_spin_μB": 3, "structure_in_HSE06": {"point_group_within_0.04_Å": "mmm", "in_words": "One Os has 6 O at 1.92 to 1.94 Å, and lies on a site of Ge, which in the perfect crystal has 6 neighbours at a mean 1.88 Å. The largest moments, in μB, are 2.06 on Os, 0.13 on O, 0.13 on O and 0.13 on O.", "nearest_atoms_Å": ["Os 0.00 0.00 0.00", "O -0.86 -0.86 1.49", "O 0.86 0.86 1.49", "O -0.86 -0.86 -1.49", "O 0.86 0.86 -1.49", "O -1.37 1.37 0.00", "O 1.37 -1.37 0.00"]}, "Bader_charges_and_volumes_in_HSE06": "Os +2.55 e and 10.1 Å³", "elastic_dipole_eV": {"HSE06": [7.2, 7.2, 12.0, 0.0, 0.0, 1.8], "DD-r²SCAN": [8.2, 8.2, 13.5, 0.0, 0.0, 1.5], "r²SCAN": [7.5, 7.5, 12.3, 0.0, 0.0, 1.5]}, "relaxation_volume_Å3": {"HSE06": 5.2, "DD-r²SCAN": 5.3, "r²SCAN": 5.5}, "relaxation_volume_with_the_Fermi_level_at_the_conduction_band_Å3": {"HSE06": 13.7, "DD-r²SCAN": 13.7, "r²SCAN": 13.7}, "slopes_of_the_formation_energy": {"meV_per_%_of_biaxial_strain": {"(0 0 1)": {"HSE06": -72, "DD-r²SCAN": -82, "r²SCAN": -74}}, "meV_per_%_of_strain_under_uniaxial_stress": {"[1 0 0]": {"HSE06": -20, "DD-r²SCAN": -22, "r²SCAN": -20}}}}, {"charge": 0, "net_spin_μB": 2, "structure_in_HSE06": {"point_group_within_0.04_Å": "mmm", "in_words": "One Os has 6 O at 1.95 to 1.96 Å, and lies on a site of Ge, which in the perfect crystal has 6 neighbours at a mean 1.89 Å. The largest moments, in μB, are 1.44 on Os.", "nearest_atoms_Å": ["Os 0.00 0.00 0.00", "O -1.38 -1.38 0.00", "O 1.38 1.38 0.00", "O 0.87 -0.87 1.53", "O -0.87 0.87 -1.53", "O -0.87 0.87 1.53", "O 0.87 -0.87 -1.53"]}, "Bader_charges_and_volumes_in_HSE06": "Os +2.17 e and 11.1 Å³", "elastic_dipole_eV": {"HSE06": [6.3, 6.3, 15.3, 0.0, 0.0, 2.0], "DD-r²SCAN": [7.5, 7.5, 16.8, 0.0, 0.0, 2.3], "r²SCAN": [6.7, 6.7, 15.6, 0.0, 0.0, 2.1]}, "relaxation_volume_Å3": {"HSE06": 5.0, "DD-r²SCAN": 5.3, "r²SCAN": 5.4}, "slopes_of_the_formation_energy": {"meV_per_%_of_biaxial_strain": {"(0 0 1)": {"HSE06": -34, "DD-r²SCAN": -48, "r²SCAN": -38}}, "meV_per_%_of_strain_under_uniaxial_stress": {"[1 0 0]": {"HSE06": -9, "DD-r²SCAN": -12, "r²SCAN": -10}}}}], "levels": [{"transition": "(+2/+1)", "above_the_valence_band_eV": {"HSE06": 0.8, "DD-r²SCAN": 0.96, "r²SCAN": 0.33}, "growth_of_its_distance_from_the_valence_band_meV_per_GPa": {"HSE06": 2, "DD-r²SCAN": 4, "r²SCAN": 2}, "growth_of_its_distance_from_the_conduction_band_meV_per_GPa": {"HSE06": 50, "DD-r²SCAN": 49, "r²SCAN": 49}}, {"transition": "(+1/0)", "above_the_valence_band_eV": {"HSE06": 1.69, "DD-r²SCAN": 2.28, "r²SCAN": 0.95}, "growth_of_its_distance_from_the_valence_band_meV_per_GPa": {"HSE06": -1, "DD-r²SCAN": 0, "r²SCAN": -1}, "growth_of_its_distance_from_the_conduction_band_meV_per_GPa": {"HSE06": 54, "DD-r²SCAN": 52, "r²SCAN": 52}}], "agreement_of_the_methods": "Each of the defect's volumes and slopes has 3 methods. Of the 12 that aren't close to zero, they agree on every sign, and their range is a median 7% of the largest size.", "series_in_HSE06": {"hydrostatic_pressure": {"volume_change_%": [-1.5, 0.0, 1.5], "pressure_GPa": [3.84, 0.0, -3.49], "band_gap_eV": [4.052, 3.854, 3.665], "charge_+2": {"change_in_formation_energy_meV": [111, 0, -110], "the_same_at_the_conduction_band_meV": [507, 0, -487], "mean_distance_from_Os_to_its_6_nearest_O_Å": [1.876, 1.881, 1.885]}, "charge_+1": {"change_in_formation_energy_meV": [123, 0, -116], "the_same_at_the_conduction_band_meV": [321, 0, -305], "mean_distance_from_Os_to_its_6_nearest_O_Å": [1.922, 1.929, 1.935]}, "charge_0": {"change_in_formation_energy_meV": [119, 0, -110], "mean_distance_from_Os_to_its_6_nearest_O_Å": [1.953, 1.96, 1.967]}, "(+2/+1)_above_the_valence_band_eV": [0.816, 0.803, 0.796], "(+1/0)_above_the_valence_band_eV": [1.682, 1.686, 1.692]}, "biaxial_strain_on_(0 0 1)": {"strain_%": [-2.0, -1.0, 0.0, 1.0, 2.0], "stress_GPa": [-8.97, -4.23, 0.0, 3.73, 6.98], "volume_change_per_unit_strain": 1.39, "band_gap_eV": [4.126, 3.977, 3.854, 3.756, 3.685], "rise_of_the_valence_top_beyond_its_mean_slope_meV": [-15, -4, 0, -4, -15], "charge_+2": {"change_in_formation_energy_meV": [24, 17, 0, -25, -60], "the_same_at_the_conduction_band_meV": [569, 264, 0, -220, -398], "mean_distance_from_Os_to_its_6_nearest_O_Å": [1.874, 1.878, 1.881, 1.884, 1.887]}, "charge_+1": {"change_in_formation_energy_meV": [157, 75, 0, -69, -130], "the_same_at_the_conduction_band_meV": [430, 199, 0, -166, -298], "mean_distance_from_Os_to_its_6_nearest_O_Å": [1.919, 1.924, 1.929, 1.933, 1.938]}, "charge_0": {"change_in_formation_energy_meV": [104, 43, 0, -24, -29], "mean_distance_from_Os_to_its_6_nearest_O_Å": [1.948, 1.954, 1.96, 1.965, 1.971]}, "(+2/+1)_above_the_valence_band_eV": [0.937, 0.861, 0.803, 0.759, 0.734], "(+1/0)_above_the_valence_band_eV": [1.633, 1.654, 1.686, 1.731, 1.786]}, "uniaxial_stress_along_[1 0 0]": {"strain_%": [-1.0, 0.0, 1.0], "stress_GPa": [-2.19, 0.0, 2.19], "volume_change_per_unit_strain": 0.38, "band_gap_eV": [3.891, 3.854, 3.829], "rise_of_the_valence_top_beyond_its_mean_slope_meV": [-7, 0, -6], "charge_+2": {"change_in_formation_energy_meV": [-8, 0, -19], "the_same_at_the_conduction_band_meV": [67, 0, -68], "mean_distance_from_Os_to_its_6_nearest_O_Å": [1.88, 1.881, 1.882]}, "charge_+1": {"change_in_formation_energy_meV": [12, 0, -27], "the_same_at_the_conduction_band_meV": [49, 0, -52], "mean_distance_from_Os_to_its_6_nearest_O_Å": [1.927, 1.929, 1.93]}, "charge_0": {"change_in_formation_energy_meV": [9, 0, -10], "mean_distance_from_Os_to_its_6_nearest_O_Å": [1.958, 1.96, 1.961]}, "(+2/+1)_above_the_valence_band_eV": [0.823, 0.803, 0.795], "(+1/0)_above_the_valence_band_eV": [1.683, 1.686, 1.704]}}, "run_times": ["HSE06 relaxation and search for lower states of the perfect supercell, in the DFT code (144 atoms): 21 s on one H200.", "HSE06 relaxation and search for lower states, in the DFT code, 3 runs (144 atoms): 26 to 59 s each on one H100.", "HSE06 relaxations and searches for lower states under strain of the perfect supercell, in the DFT code, 2 runs (144 atoms): 35 to 42 s each on one H200.", "HSE06 relaxations and searches for lower states under strain of the perfect supercell, in the DFT code (144 atoms): 75 s on one H100.", "HSE06 relaxations and searches for lower states under strain, in the DFT code, 3 runs (144 atoms): 141 to 301 s each on one H100.", "DD-r²SCAN relaxation and search for lower states of the perfect supercell, in the DFT code (144 atoms): 28 s on one H200.", "DD-r²SCAN relaxation and search for lower states, in the DFT code, 3 runs (144 atoms): 34 to 121 s each on one H100.", "r²SCAN relaxation and search for lower states of the perfect supercell, in the DFT code (144 atoms): 155 s on 8 vCPUs (Intel Xeon).", "r²SCAN relaxation and search for lower states, in the DFT code, 3 runs (144 atoms): 179 to 640 s each on 8 vCPUs (AMD EPYC 9755)."]}